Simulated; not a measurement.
{"series": "Core-level shifts of the host's atoms around a guest on a site of As next to an interstitial Li in zinc-blende GaAs", "what_changes": "the guest and the charge, and with them at times the shape or the kind of site", "about": "These values are gathered from the members' own records, and the series may have further members that aren't given here. A pair of members is compared in the methods that have both. The methods disagree on it if two put it in opposite orders, each by more than any stated margin, and it's otherwise too close to tell if one is within that margin. Signs are counted likewise. A percentage is null where the mean size is within the margin. Agreement between methods doesn't show that they're right.", "quantities": [{"quantity": "the Ga 2p shift of the defect's own Ga, or else of the one whose bonds it changes most, or if our count of bonds finds none, of the one within 5.5 Å that has the largest initial-state shift, against its own site in the perfect crystal (or, if it's on none, the mean of the sites), in eV", "methods_and_checks": ["Each is a ΔSCF shift in VASP, with a whole core hole, on r²SCAN's structure in a cell of 216 sites, and is positive for a higher binding energy. A small v is a vacancy. This method missed its lab check: r²SCAN's shifts of hosts' atoms were a mean 56% off those measured for the same bonds at surfaces, at interfaces and in films, mostly too large at charged defects and too small at neutral ones, and its shifts of guests were 89% off. That of Si–H in silicon had the wrong sign, and no metal's line was checked. With one k-point, atoms that should be alike beside a deep defect in silicon can differ in their places and shifts, and the most shifted of them is the one given. This host's narrow gap probably gives it the same error."], "members": [{"member": "C_As–Li_i(0)", "note": "The Ga is on or near a site of its own, 2.1 Å from the nearest part of the defect, and has 1 C at 2.10 Å, 3 As at 2.48 to 2.59 Å and 1 Li at 2.62 Å.", "r²SCAN": 0.03, "HSE06": 0.04, "PBEsol": 0.03}, {"member": "Si_As–Li_i(0)", "note": "The Ga is on or near a site of its own, 2.4 Å from the nearest part of the defect, and has 1 Si at 2.42 Å, 3 As at 2.46 to 2.52 Å and 1 Li at 2.80 Å.", "r²SCAN": -0.25, "HSE06": -0.26, "PBEsol": -0.23}], "agreement": {"margin": 0.1, "all methods": {"on_each_member's_sign": {"agree": 1, "disagree": 0, "too_close_to_tell": 1}, "on_each_pair's_order": {"agree": 1, "disagree": 0}}, "HSE06 against r²SCAN": {"on_each_member's_sign": {"agree": 1, "disagree": 0, "too_close_to_tell": 1}, "on_each_pair's_order": {"agree": 1, "disagree": 0}, "mean_difference": 0.0, "mean_absolute_difference_as_percent_of_the_mean_size": 7.1, "mean_absolute_difference_in_changes_between_members_as_percent_of_their_mean_size": 7.1}, "PBEsol against r²SCAN": {"on_each_member's_sign": {"agree": 1, "disagree": 0, "too_close_to_tell": 1}, "on_each_pair's_order": {"agree": 1, "disagree": 0}, "mean_difference": 0.01, "mean_absolute_difference_as_percent_of_the_mean_size": 7.1, "mean_absolute_difference_in_changes_between_members_as_percent_of_their_mean_size": 7.1}}}]}